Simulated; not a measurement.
{"formula": "BaRh4S8", "space_group": "C2/m", "property": "elastic stiffness", "method": {"name": "r²SCAN, from the stresses under strains of about 1% with the atoms relaxed, at 0 K", "program": "dft", "known_error": "In our tests of r²SCAN on semiconductors and insulators without moments, the bulk modulus was typically 6% from the measured one (167 crystals), and the shear modulus 4%, mostly too high (57)."}, "notes": ["The constants are the independent ones, in Voigt's notation, with x along a and y in the plane of a and b.", "The first three moduli are a polycrystal's, as Hill's means of Reuss's and Voigt's bounds, and they give the sound speeds and the Debye temperature. The hydrostatic bulk modulus is a single crystal's, in the limit of zero pressure. The minimum conductivity is Cahill's estimate of what vibrations alone would carry in the same solid fully disordered, at high temperature, and isn't the crystal's.", "An elastically stable crystal can still have unstable vibrations."], "values": {"bulk_modulus_GPa": 107, "shear_modulus_GPa": 55.8, "young_modulus_GPa": 143, "poisson_ratio": 0.28, "elastically_stable": true, "elastic_constants_GPa": {"C11": 159, "C12": 78.4, "C13": 74.8, "C22": 206, "C23": 60.2, "C33": 178, "C44": 50.3, "C55": 68.5, "C66": 58.3, "C15": 6.0, "C25": 8.8, "C35": -4.3, "C46": 13.8}, "density_g_per_cm3": 5.63, "hydrostatic_bulk_modulus_GPa": 107, "bulk_modulus_bounds_GPa": [107, 108], "shear_modulus_bounds_GPa": [54.0, 57.5], "universal_anisotropy_index": 0.33, "bulk_over_shear_modulus": 1.93, "young_moduli_along_x_y_z_GPa": [113, 163, 139], "linear_compressibilities_along_x_y_z_per_TPa": [3.48, 2.59, 3.26], "longitudinal_sound_speed_km_per_s": 5.68, "transverse_sound_speed_km_per_s": 3.15, "mean_sound_speed_km_per_s": 3.51, "debye_temperature_K": 396, "minimum_lattice_thermal_conductivity_W_per_m_K": 0.96}, "structure": {"cell": {"a": 15.266, "b": 3.617, "c": 10.993, "beta": 128.45}, "sites": [["Ba", "2a", 0, 0, 0], ["Rh", "4i", 0.1315, 0, 0.4636], ["Rh", "4i", 0.3361, 0, 0.1803], ["S", "4i", 0.0475, 0, 0.7627], ["S", "4i", 0.2963, 0, 0.9303], ["S", "4i", 0.3343, 0, 0.6518], ["S", "4i", 0.3998, 0, 0.4323]], "relaxed_in": "r²SCAN", "starting_structure": "a guess, made by putting other elements into another crystal's structure, and relaxing or resizing it with learned potentials"}, "ground_state": {"method": "r²SCAN", "program": "dft", "energy_above_hull_meV_per_atom": 0, "magnetic_order": "none"}, "notes_on_the_results": {"notes": ["The remaining notes are on the crystal's structure and ground state.", "At its size, the gap in r²SCAN is typically 20 to 40% too narrow, by our tests, and can be under half the real one."]}, "run_times": {"this_property": ["r²SCAN relaxation in a fixed cell for the elastic constants, 9 runs (13 atoms, 81 k-points): from 7 s (3 steps) to 27 s (6 steps) on 16 vCPUs, summing to 2.1 min."]}}